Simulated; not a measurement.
{"series": "Wet etching of [B(OH)F₂–F]⁻, with 3 further water molecules", "what_changes": "the etchant", "about": "These values are gathered from the members' own records, and the series may have further members that aren't given here. A pair of members is compared in the methods that have both. The methods disagree on it if two put it in opposite orders, each by more than any stated margin, and it's otherwise too close to tell if one is within that margin. Signs are counted likewise. A percentage is null where the mean size is within the margin. Agreement between methods doesn't show that they're right.", "quantities": [{"quantity": "the free-energy barrier at 25 °C, in kJ/mol, as the largest rise from the separate reactants, their complex or an intermediate", "methods_and_checks": ["Each cluster is a free molecule, whose name gives the bond that breaks after a dash, or as atoms 1 and 2 of its SMILES, and one step's rate isn't a film's etch rate. The functionals' values are def2-TZVPD single points by PySCF 2.15.1, in SMD water unless another continuum is named, on B3LYP-D4's structures, which a learned potential proposed, and with B3LYP-D4's vibrations. Any CCSD(T) is Psi4 1.11's DLPNO, with MP2's correction to the basis limit and ωB97M-V's solvation. The separate reactants are the cluster alone, and the etchant with its waters, each at 1 mol/L but for water, which is pure. Every method's barrier is along the path whose top is the lowest found by ωB97M-V, though it may start from a minimum beside that path, and every method's highest free energy is on that same path, which needn't be the lowest by the other methods. These calculations missed their check against measurements. ωB97M-V's barriers are 13 kJ/mol (17%) off on average for molecules in water, and order 49 of 53 clearly different pairs rightly, but its differences are about as far off as the measured ones are large. Against films' etch rates it's 27 kJ/mol (30%) off for Si, Ge and their compounds, and 44 (54%) too low for metals' oxides. It orders only 24 of 35 clear pairs of films rightly, and wrongly makes nitride faster than silica in dilute HF, and Ge slower than Si in H₂O₂.", {"for": ["OH⁻", "H₃O⁺ (hydrolysis)", "water, helped by HF"], "about": "Water's own path also runs in such a bath, so a barrier above water's doesn't mean that this etchant slows the step."}], "members": [{"member": "water", "note": "Dissociative. Its record lists a doubt.", "ωB97M-V": 91.2, "PBE0-D3(BJ)": 87.9, "r²SCAN-D4": 81.0, "LC-ωPBE-D3(BJ)": 95.2, "CCSD(T)": 95.0, "ωB97M-V in C-PCM": 95.3}, {"member": "OH⁻", "note": "Dissociative. Its record lists a doubt.", "ωB97M-V": 83.4, "PBE0-D3(BJ)": 86.1, "r²SCAN-D4": 76.6, "LC-ωPBE-D3(BJ)": 93.0, "CCSD(T)": 91.3, "ωB97M-V in C-PCM": 88.0}, {"member": "H₃O⁺ (hydrolysis)", "note": "Dissociative. Its record lists a doubt.", "ωB97M-V": 72.7, "PBE0-D3(BJ)": 70.2, "r²SCAN-D4": 65.7, "LC-ωPBE-D3(BJ)": 82.6, "CCSD(T)": 72.6, "ωB97M-V in C-PCM": 60.9}, {"member": "water, helped by HF", "note": "Dissociative. Its record lists a doubt.", "ωB97M-V": 84.1, "PBE0-D3(BJ)": 81.5, "r²SCAN-D4": 76.3, "LC-ωPBE-D3(BJ)": 91.4, "CCSD(T)": 86.3, "ωB97M-V in C-PCM": 82.5}], "agreement": {"margin": 4.0, "all methods": {"on_each_member's_sign": {"agree": 4, "disagree": 0}, "on_each_pair's_order": {"agree": 3, "disagree": 0, "too_close_to_tell": 3}}, "PBE0-D3(BJ) against ωB97M-V": {"on_each_member's_sign": {"agree": 4, "disagree": 0}, "on_each_pair's_order": {"agree": 4, "disagree": 0, "too_close_to_tell": 2}, "mean_difference": -1.43, "mean_absolute_difference_as_percent_of_the_mean_size": 3.3, "mean_absolute_difference_in_changes_between_members_as_percent_of_their_mean_size": 32.2}, "r²SCAN-D4 against ωB97M-V": {"on_each_member's_sign": {"agree": 4, "disagree": 0}, "on_each_pair's_order": {"agree": 5, "disagree": 0, "too_close_to_tell": 1}, "mean_difference": -7.95, "mean_absolute_difference_as_percent_of_the_mean_size": 9.6, "mean_absolute_difference_in_changes_between_members_as_percent_of_their_mean_size": 19.6}, "LC-ωPBE-D3(BJ) against ωB97M-V": {"on_each_member's_sign": {"agree": 4, "disagree": 0}, "on_each_pair's_order": {"agree": 3, "disagree": 0, "too_close_to_tell": 3}, "mean_difference": 7.7, "mean_absolute_difference_as_percent_of_the_mean_size": 9.3, "mean_absolute_difference_in_changes_between_members_as_percent_of_their_mean_size": 35.6}, "CCSD(T) against ωB97M-V": {"on_each_member's_sign": {"agree": 4, "disagree": 0}, "on_each_pair's_order": {"agree": 4, "disagree": 0, "too_close_to_tell": 2}, "mean_difference": 3.45, "mean_absolute_difference_as_percent_of_the_mean_size": 4.2, "mean_absolute_difference_in_changes_between_members_as_percent_of_their_mean_size": 45.6}, "ωB97M-V in C-PCM against ωB97M-V": {"on_each_member's_sign": {"agree": 4, "disagree": 0}, "on_each_pair's_order": {"agree": 5, "disagree": 0, "too_close_to_tell": 1}, "mean_difference": -1.18, "mean_absolute_difference_as_percent_of_the_mean_size": 6.7, "mean_absolute_difference_in_changes_between_members_as_percent_of_their_mean_size": 97.7}}}, {"quantity": "the path's highest free energy above the separate reactants at 25 °C, in kJ/mol", "methods_and_checks": ["Each cluster is a free molecule, whose name gives the bond that breaks after a dash, or as atoms 1 and 2 of its SMILES, and one step's rate isn't a film's etch rate. The functionals' values are def2-TZVPD single points by PySCF 2.15.1, in SMD water unless another continuum is named, on B3LYP-D4's structures, which a learned potential proposed, and with B3LYP-D4's vibrations. Any CCSD(T) is Psi4 1.11's DLPNO, with MP2's correction to the basis limit and ωB97M-V's solvation. The separate reactants are the cluster alone, and the etchant with its waters, each at 1 mol/L but for water, which is pure. Every method's barrier is along the path whose top is the lowest found by ωB97M-V, though it may start from a minimum beside that path, and every method's highest free energy is on that same path, which needn't be the lowest by the other methods. These calculations missed their check against measurements. ωB97M-V's barriers are 13 kJ/mol (17%) off on average for molecules in water, and order 49 of 53 clearly different pairs rightly, but its differences are about as far off as the measured ones are large. Against films' etch rates it's 27 kJ/mol (30%) off for Si, Ge and their compounds, and 44 (54%) too low for metals' oxides. It orders only 24 of 35 clear pairs of films rightly, and wrongly makes nitride faster than silica in dilute HF, and Ge slower than Si in H₂O₂.", {"for": ["OH⁻", "H₃O⁺ (hydrolysis)", "water, helped by HF"], "about": "Water's own path also runs in such a bath, so a barrier above water's doesn't mean that this etchant slows the step."}], "members": [{"member": "water", "ωB97M-V": 91.2, "PBE0-D3(BJ)": 87.9, "r²SCAN-D4": 81.0, "LC-ωPBE-D3(BJ)": 95.2, "CCSD(T)": 95.0, "ωB97M-V in C-PCM": 95.3}, {"member": "OH⁻", "ωB97M-V": 83.4, "PBE0-D3(BJ)": 86.1, "r²SCAN-D4": 76.6, "LC-ωPBE-D3(BJ)": 93.0, "CCSD(T)": 91.3, "ωB97M-V in C-PCM": 88.0}, {"member": "H₃O⁺ (hydrolysis)", "ωB97M-V": 72.7, "PBE0-D3(BJ)": 70.2, "r²SCAN-D4": 65.7, "LC-ωPBE-D3(BJ)": 82.6, "CCSD(T)": 72.6, "ωB97M-V in C-PCM": 58.9}, {"member": "water, helped by HF", "ωB97M-V": 84.1, "PBE0-D3(BJ)": 81.5, "r²SCAN-D4": 76.3, "LC-ωPBE-D3(BJ)": 91.4, "CCSD(T)": 86.3, "ωB97M-V in C-PCM": 82.5}], "agreement": {"margin": 4.0, "all methods": {"on_each_member's_sign": {"agree": 4, "disagree": 0}, "on_each_pair's_order": {"agree": 3, "disagree": 0, "too_close_to_tell": 3}}, "PBE0-D3(BJ) against ωB97M-V": {"on_each_member's_sign": {"agree": 4, "disagree": 0}, "on_each_pair's_order": {"agree": 4, "disagree": 0, "too_close_to_tell": 2}, "mean_difference": -1.43, "mean_absolute_difference_as_percent_of_the_mean_size": 3.3, "mean_absolute_difference_in_changes_between_members_as_percent_of_their_mean_size": 32.2}, "r²SCAN-D4 against ωB97M-V": {"on_each_member's_sign": {"agree": 4, "disagree": 0}, "on_each_pair's_order": {"agree": 5, "disagree": 0, "too_close_to_tell": 1}, "mean_difference": -7.95, "mean_absolute_difference_as_percent_of_the_mean_size": 9.6, "mean_absolute_difference_in_changes_between_members_as_percent_of_their_mean_size": 19.6}, "LC-ωPBE-D3(BJ) against ωB97M-V": {"on_each_member's_sign": {"agree": 4, "disagree": 0}, "on_each_pair's_order": {"agree": 3, "disagree": 0, "too_close_to_tell": 3}, "mean_difference": 7.7, "mean_absolute_difference_as_percent_of_the_mean_size": 9.3, "mean_absolute_difference_in_changes_between_members_as_percent_of_their_mean_size": 35.6}, "CCSD(T) against ωB97M-V": {"on_each_member's_sign": {"agree": 4, "disagree": 0}, "on_each_pair's_order": {"agree": 4, "disagree": 0, "too_close_to_tell": 2}, "mean_difference": 3.45, "mean_absolute_difference_as_percent_of_the_mean_size": 4.2, "mean_absolute_difference_in_changes_between_members_as_percent_of_their_mean_size": 45.6}, "ωB97M-V in C-PCM against ωB97M-V": {"on_each_member's_sign": {"agree": 4, "disagree": 0}, "on_each_pair's_order": {"agree": 5, "disagree": 0, "too_close_to_tell": 1}, "mean_difference": -1.68, "mean_absolute_difference_as_percent_of_the_mean_size": 7.3, "mean_absolute_difference_in_changes_between_members_as_percent_of_their_mean_size": 108.4}}}]}